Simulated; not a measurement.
{"material": "Pmn2₁ Cu₂MgSiS₄(110) on Pnma SrCaGe(101)", "family": "junctions of semiconductors and insulators", "design": {"substrate": "SrCaGe", "film": "Cu2MgSiS4", "fit": 1}, "method": "One abrupt interface between two stoichiometric slabs in vacuum, at 0 K, with the film strained to the substrate. Indices are on the axes of each space group's standard setting. Each crystal was relaxed beforehand in r²SCAN+rVV10 in VASP. The learned potential PET-MAD ranked its faces and endings, and with D3 chose the arrangement, and but for magnetic metals and some other magnets set the film's thinning and inner displacements and each slab's far face, which DFT holds as they are. r²SCAN+rVV10 in our DFT code (PAW, 480 eV, dipole correction) relaxed up to 6 Å on each side of the interface, and the same atoms of each slab alone, for up to three pairs of endings. The values are those of the pair with the highest work of separation less the cost of its two cuts, which is the potential's less what the bare slabs gain in DFT. Band edges are those of the unstrained bulk crystals in HSE06, plus any spin–orbit shift, lined up by the atoms' potentials in each slab's middle, and followed to the interface along any field there. The spin–orbit shifts of SrCaGe and Cu₂MgSiS₄ are from r²SCAN in VASP.", "check_against_measurements": {"summary": "The valence offsets were compared with published measurements on 103 pairs, whatever face was measured, and the conduction offsets on 40, many of them derived from measured gaps. They were 0.91 and 0.93 eV off (root mean square). Half of the valence offsets were within 0.38 eV, but 19 missed by over 1 eV, and the worst by 3.9 eV. Sorted afterwards, those with a face that is said to be made neutral by a partly filled plane, or with a warning of a field, did no better than predicting no change, and those with a gap of over 6 eV were about 1.2 eV off. The work and the dipole are unchecked. About a fifth of the library was added after this comparison: most of its magnets, ordered alloys and semimetals, every crystal of over 24 atoms, and those with Pr, Nd or a noble gas.", "properties": {"valence offset": {"bar": "missed, with a mean error in a change of 0.92 eV, against a bar of 0.35 and 1.76 for predicting no change", "least_change_taken_as_resolved": "0.95 eV"}, "conduction offset": {"bar": "missed, with a mean error in a change of 0.70 eV, against a bar of 0.35 and 1.42 for predicting no change", "least_change_taken_as_resolved": "0.95 eV"}}}, "warnings": ["Nothing tests how far the two crystals would react in time, or whether this interface could be grown. Other faces, endings or oxygen contents can give very different values."], "caution": "Some of these results are doubtful; see the notes after them.", "substrate": {"formula": "SrCaGe", "space_group": "Pnma", "lattice_lengths_A": [8.089, 4.923, 9.116], "face": "(101)", "cells_in_the_ending": 1, "outer_planes_before_relaxing": "Sr₂Ge, Ca at 0.7 Å, Ge at 1.3 Å, Ca at 1.6 Å", "on_the_relaxed_bare_face": "each element's outermost atom lies at a depth of 0.0 Å for Sr, 0.5 Å for Ge and 0.9 Å for Ca", "hse06_gap_eV": 0.84, "r2scan_rvv10_gap_without_spin_orbit_coupling_eV": 0.73, "spin_orbit_coupling_included": true, "bare_ionisation_energy_eV": 3.04, "bare_electron_affinity_eV": 2.2}, "film": {"formula": "Cu2MgSiS4", "space_group": "Pmn2_1", "lattice_lengths_A": [7.507, 6.385, 6.154], "face": "(110)", "cells_in_the_ending": 1, "outer_planes_before_relaxing": "MgS, CuS at 0.4 Å, CuS at 1.2 Å, SiS at 1.7 Å", "on_the_relaxed_bare_face": "each element's outermost atom lies at a depth of 0.0 Å for S, 0.7 Å for Mg, 0.9 Å for Cu and 1.6 Å for Si", "note": "The lattice lengths are the unstrained crystal's, and the bare levels the strained film's.", "hse06_gap_eV": 3.11, "r2scan_rvv10_gap_without_spin_orbit_coupling_eV": 2.24, "spin_orbit_coupling_included": true, "bare_ionisation_energy_eV": 5.79, "bare_electron_affinity_eV": 2.69}, "fit": "2 cells of Cu₂MgSiS₄(110) on 2 of SrCaGe(101), with [1-10] along [010], in 120.0 Å² and 224 atoms; the film is strained by −0.1% and −1.0% in the plane and +0.5% along its normal", "values": {"valence_offset_eV": -2.02, "conduction_offset_eV": 0.24, "work_of_separation_J_per_m2": 0.99, "shortest_distance_across_A": 2.38, "interface_dipole_eV": 0.73, "alignment": "straddling (type I), with the lower conduction edge in SrCaGe and the higher valence edge in SrCaGe"}, "standard_errors": {}, "definitions": {"valence_offset_eV": "The film's valence edge less the substrate's.", "conduction_offset_eV": "The film's conduction edge less the substrate's.", "work_of_separation_J_per_m2": "The energy to part the interface into two relaxed slabs, with the film still strained.", "shortest_distance_across_A": "The shortest distance between an atom of the substrate and one of the film.", "interface_dipole_eV": "How far joining raises the film's levels against the substrate's, from where a common vacuum level puts them."}, "search": ["the learned potential PET-MAD, with D3's dispersion, relaxed 32 placings, and has a work of separation of 1.14 J/m² for this one", "SrCaGe ends, before relaxing and in one cell of its face, in Sr₂Ge, Ca at 0.7 Å, Ge at 1.3 Å, Ca at 1.6 Å", "Cu₂MgSiS₄ ends, before relaxing and in one cell of its face, in MgS, CuS at 0.4 Å, CuS at 1.2 Å, SiS at 1.7 Å"], "other_endings": [], "bonding": "shortest distance across 2.38 Å (Cu–Ge, the film's atom first); contacts within 1.17 times their covalent radii and 0.7 Å of both atoms' shortest: Cu–Ge 0.8 per nm² at 2.38 Å, Mg–Ge 1.7 per nm² at 2.51–2.61 Å, S–Sr 5.8 per nm² at 2.93–3.34 Å, Cu–Sr 4.2 per nm² at 3.04–3.53 Å, S–Ca 0.8 per nm² at 3.09 Å", "structure": {"cell_A": [[9.845, 0.0, 0.0], [0.0, 12.187, 0.0], [0.0, 0.0, 56.0]], "symbols": "Sr Ge Sr Ca Ge Ca Ca Ge Ca Sr Ge Sr Sr Ge Sr Ca Ge Ca Ca Ge Ca Sr Ge Sr Sr Ge Sr Ca Ge Ca Ca Ge Ca Sr Ge Sr Sr Ge Sr Ca Ge Ca Ca Ge Ca Sr Ge Sr Sr Ge Sr Ca Ge Ca Ca Ge Ca Sr Ge Sr Sr Ge Sr Ca Ge Ca Ca Ge Ca Sr Ge Sr Sr Ge Sr Ca Ge Ca Ca Ge Ca Sr Ge Sr Sr Ge Sr Ca Ge Ca Ca Ge Ca Sr Ge Sr Mg S Cu S Cu S Si S S Si S Cu S Cu S Mg Mg S Cu S Cu S Si S S Si S Cu S Cu S Mg Mg S Cu S Cu S Si S S Si S Cu S Cu S Mg Mg S Cu S Cu S Si S S Si S Cu S Cu S Mg Mg S Cu S Cu S Si S S Si S Cu S Cu S Mg Mg S Cu S Cu S Si S S Si S Cu S Cu S Mg Mg S Cu S Cu S Si S S Si S Cu S Cu S Mg Mg S Cu S Cu S Si S S Si S Cu S Cu S Mg", "substrate_atoms": 96, "positions_from_the_learned_potential_A": [[3.7, 10.88, 6.59], [1.23, 0.92, 7.08], [1.23, 4.0, 7.09], [3.69, 7.09, 7.41], [1.22, 8.58, 7.98], [3.69, 1.69, 8.42], [1.24, 11.29, 9.34], [3.69, 4.64, 9.4], [1.23, 6.31, 10.05], [3.69, 8.89, 10.62], [3.69, 12.12, 10.95], [1.23, 2.48, 10.83], [3.69, 5.26, 12.75], [1.23, 7.86, 12.77], [1.23, 11.12, 13.01], [3.69, 1.52, 13.48], [1.23, 3.21, 14.06], [3.69, 8.63, 14.38], [1.23, 6.03, 15.27], [3.69, 11.45, 15.59], [1.23, 0.95, 16.17], [3.69, 3.54, 16.64], [3.69, 6.8, 16.88], [1.23, 9.4, 16.9], [3.69, 12.07, 18.8], [1.23, 2.49, 18.82], [1.23, 5.75, 19.06], [3.69, 8.34, 19.53], [1.23, 10.03, 20.11], [3.69, 3.26, 20.43], [1.23, 0.66, 21.32], [3.69, 6.08, 21.64], [1.23, 7.77, 22.22], [3.69, 10.36, 22.69], [3.69, 1.43, 22.93], [1.23, 4.03, 22.95], [3.74, 6.84, 24.92], [1.23, 9.39, 24.79], [1.13, 0.48, 25.12], [3.7, 2.93, 25.56], [1.27, 4.59, 26.15], [3.77, 10.26, 26.32], [1.03, 7.43, 27.23], [3.86, 0.86, 27.79], [1.11, 2.24, 28.45], [3.62, 5.08, 28.25], [3.63, 8.13, 28.11], [1.25, 10.62, 29.07], [8.62, 10.88, 6.59], [6.15, 0.92, 7.08], [6.15, 4.0, 7.09], [8.61, 7.09, 7.41], [6.15, 8.58, 7.98], [8.62, 1.69, 8.42], [6.16, 11.29, 9.34], [8.61, 4.64, 9.4], [6.15, 6.31, 10.05], [8.62, 8.89, 10.62], [8.62, 12.12, 10.95], [6.15, 2.48, 10.83], [8.61, 5.26, 12.75], [6.15, 7.86, 12.77], [6.15, 11.12, 13.01], [8.61, 1.52, 13.48], [6.15, 3.21, 14.06], [8.61, 8.63, 14.38], [6.15, 6.03, 15.27], [8.61, 11.45, 15.59], [6.15, 0.95, 16.17], [8.61, 3.54, 16.64], [8.61, 6.8, 16.88], [6.15, 9.4, 16.9], [8.61, 12.07, 18.8], [6.15, 2.49, 18.82], [6.15, 5.75, 19.06], [8.61, 8.34, 19.53], [6.15, 10.03, 20.11], [8.61, 3.26, 20.43], [6.15, 0.66, 21.32], [8.61, 6.08, 21.64], [6.15, 7.77, 22.22], [8.61, 10.36, 22.69], [8.61, 1.43, 22.93], [6.15, 4.03, 22.95], [8.54, 6.72, 24.82], [6.19, 9.37, 24.76], [6.27, 0.51, 25.16], [8.63, 3.12, 25.71], [6.09, 4.63, 26.09], [8.61, 10.13, 26.35], [6.31, 7.41, 27.47], [8.64, 0.72, 27.57], [6.42, 2.61, 28.46], [9.22, 5.98, 30.53], [8.62, 8.48, 28.82], [6.52, 10.97, 29.15], [5.41, 5.02, 48.64], [4.94, 1.13, 49.41], [6.84, 1.82, 48.45], [7.52, 3.92, 48.88], [1.69, 11.15, 47.6], [1.68, 1.03, 48.3], [3.61, 1.67, 47.82], [3.55, 3.83, 47.73], [8.16, 0.7, 47.06], [8.09, 4.66, 46.98], [0.17, 3.86, 46.55], [0.4, 1.56, 46.52], [4.32, 0.94, 45.9], [4.53, 10.85, 45.87], [6.69, 4.06, 45.45], [6.64, 1.61, 45.36], [1.02, 4.68, 44.42], [0.94, 1.01, 44.39], [3.08, 1.68, 44.08], [3.31, 3.95, 44.04], [7.4, 10.82, 43.39], [7.49, 0.9, 43.17], [9.46, 1.66, 42.84], [9.39, 3.79, 42.76], [4.01, 0.73, 42.22], [3.95, 4.7, 42.14], [5.93, 3.95, 41.8], [5.99, 1.69, 41.6], [0.25, 0.91, 40.94], [0.46, 10.84, 40.89], [2.62, 4.05, 40.59], [2.56, 1.61, 40.49], [6.72, 4.67, 39.58], [6.64, 1.02, 39.51], [8.79, 1.68, 39.19], [9.03, 3.95, 39.15], [3.27, 10.82, 38.5], [3.36, 0.9, 38.28], [5.33, 1.66, 37.95], [5.26, 3.79, 37.87], [9.73, 0.73, 37.33], [9.66, 4.7, 37.25], [1.79, 3.95, 36.91], [1.85, 1.69, 36.71], [5.97, 0.91, 36.05], [6.17, 10.84, 36.0], [8.34, 4.07, 35.67], [8.25, 1.65, 35.7], [2.62, 4.68, 34.74], [2.56, 1.08, 34.59], [4.75, 1.8, 34.29], [4.95, 4.06, 34.18], [8.88, 10.73, 33.61], [9.05, 0.85, 33.51], [1.13, 1.65, 33.11], [1.12, 3.79, 32.95], [5.5, 0.84, 32.33], [5.66, 4.75, 32.28], [7.6, 3.96, 31.88], [7.47, 1.81, 32.33], [1.59, 0.93, 31.13], [2.34, 11.12, 31.85], [4.42, 3.84, 30.74], [3.94, 1.22, 30.42], [5.41, 11.11, 48.64], [4.94, 7.23, 49.41], [6.84, 7.92, 48.45], [7.52, 10.02, 48.88], [1.69, 5.06, 47.6], [1.68, 7.12, 48.3], [3.61, 7.77, 47.82], [3.55, 9.92, 47.73], [8.16, 6.8, 47.06], [8.09, 10.75, 46.98], [0.17, 9.95, 46.55], [0.4, 7.65, 46.52], [4.32, 7.03, 45.9], [4.53, 4.75, 45.87], [6.69, 10.16, 45.45], [6.64, 7.7, 45.36], [1.02, 10.77, 44.42], [0.94, 7.1, 44.39], [3.08, 7.77, 44.08], [3.31, 10.04, 44.04], [7.4, 4.73, 43.39], [7.49, 7.0, 43.17], [9.46, 7.75, 42.84], [9.39, 9.88, 42.76], [4.01, 6.83, 42.22], [3.95, 10.79, 42.14], [5.93, 10.05, 41.8], [5.99, 7.78, 41.6], [0.25, 7.0, 40.94], [0.46, 4.74, 40.89], [2.62, 10.14, 40.59], [2.56, 7.7, 40.49], [6.72, 10.76, 39.58], [6.64, 7.11, 39.51], [8.79, 7.77, 39.19], [9.03, 10.04, 39.15], [3.27, 4.73, 38.5], [3.36, 7.0, 38.28], [5.33, 7.75, 37.95], [5.26, 9.88, 37.87], [9.73, 6.83, 37.33], [9.66, 10.79, 37.25], [1.79, 10.05, 36.91], [1.85, 7.78, 36.71], [5.97, 7.0, 36.05], [6.17, 4.74, 36.0], [8.32, 10.13, 35.71], [8.27, 7.69, 35.62], [2.57, 10.81, 34.78], [2.67, 7.13, 34.69], [4.83, 7.78, 34.15], [4.86, 10.06, 34.34], [8.98, 4.76, 33.62], [9.13, 7.02, 33.38], [1.3, 7.69, 33.17], [1.06, 9.83, 33.06], [5.79, 6.9, 32.23], [5.54, 10.88, 32.51], [7.43, 10.18, 31.94], [7.17, 8.2, 30.71], [2.02, 6.92, 31.3], [2.51, 4.73, 31.49], [4.19, 10.33, 30.94], [4.21, 7.88, 30.56]], "relaxed_positions_A": [[3.7, 10.88, 6.59], [1.23, 0.92, 7.08], [1.23, 4.0, 7.09], [3.69, 7.09, 7.41], [1.22, 8.58, 7.98], [3.69, 1.69, 8.42], [1.24, 11.29, 9.34], [3.69, 4.64, 9.4], [1.23, 6.31, 10.05], [3.69, 8.89, 10.62], [3.69, 12.12, 10.95], [1.23, 2.48, 10.83], [3.69, 5.26, 12.75], [1.23, 7.86, 12.77], [1.23, 11.12, 13.01], [3.69, 1.52, 13.48], [1.23, 3.21, 14.06], [3.69, 8.63, 14.38], [1.23, 6.03, 15.27], [3.69, 11.45, 15.59], [1.23, 0.95, 16.17], [3.69, 3.54, 16.64], [3.69, 6.8, 16.88], [1.23, 9.4, 16.9], [3.69, 12.07, 18.8], [1.23, 2.49, 18.82], [1.23, 5.75, 19.06], [3.69, 8.34, 19.53], [1.23, 10.03, 20.11], [3.69, 3.26, 20.43], [1.23, 0.66, 21.32], [3.69, 6.08, 21.64], [1.23, 7.77, 22.22], [3.69, 10.36, 22.69], [3.69, 1.43, 22.93], [1.23, 4.03, 22.95], [3.75, 6.84, 24.91], [1.23, 9.34, 24.83], [1.12, 0.43, 25.09], [3.73, 2.87, 25.56], [1.29, 4.54, 26.19], [3.77, 10.25, 26.36], [1.02, 7.36, 27.24], [3.87, 0.85, 27.83], [1.09, 2.21, 28.41], [3.67, 5.01, 28.23], [3.62, 8.07, 28.14], [1.22, 10.56, 29.09], [8.62, 10.88, 6.59], [6.15, 0.92, 7.08], [6.15, 4.0, 7.09], [8.61, 7.09, 7.41], [6.15, 8.58, 7.98], [8.62, 1.69, 8.42], [6.16, 11.29, 9.34], [8.61, 4.64, 9.4], [6.15, 6.31, 10.05], [8.62, 8.89, 10.62], [8.62, 12.12, 10.95], [6.15, 2.48, 10.83], [8.61, 5.26, 12.75], [6.15, 7.86, 12.77], [6.15, 11.12, 13.01], [8.61, 1.52, 13.48], [6.15, 3.21, 14.06], [8.61, 8.63, 14.38], [6.15, 6.03, 15.27], [8.61, 11.45, 15.59], [6.15, 0.95, 16.17], [8.61, 3.54, 16.64], [8.61, 6.8, 16.88], [6.15, 9.4, 16.9], [8.61, 12.07, 18.8], [6.15, 2.49, 18.82], [6.15, 5.75, 19.06], [8.61, 8.34, 19.53], [6.15, 10.03, 20.11], [8.61, 3.26, 20.43], [6.15, 0.66, 21.32], [8.61, 6.08, 21.64], [6.15, 7.77, 22.22], [8.61, 10.36, 22.69], [8.61, 1.43, 22.93], [6.15, 4.03, 22.95], [8.53, 6.7, 24.79], [6.2, 9.34, 24.8], [6.28, 0.45, 25.12], [8.63, 3.08, 25.69], [6.11, 4.61, 26.11], [8.61, 10.09, 26.37], [6.32, 7.38, 27.44], [8.63, 0.66, 27.56], [6.45, 2.54, 28.37], [9.25, 5.9, 30.42], [8.62, 8.43, 28.84], [6.48, 10.9, 29.1], [5.4, 5.05, 48.7], [4.94, 1.17, 49.47], [6.83, 1.86, 48.52], [7.52, 3.96, 48.95], [1.68, 11.18, 47.67], [1.67, 1.06, 48.37], [3.61, 1.71, 47.89], [3.54, 3.86, 47.8], [8.15, 0.74, 47.12], [8.08, 4.69, 47.04], [0.16, 3.89, 46.62], [0.39, 1.59, 46.59], [4.32, 0.97, 45.97], [4.53, 10.88, 45.94], [6.68, 4.1, 45.52], [6.63, 1.64, 45.43], [1.02, 4.71, 44.49], [0.93, 1.04, 44.45], [3.07, 1.71, 44.15], [3.31, 3.98, 44.1], [7.4, 10.86, 43.46], [7.48, 0.94, 43.24], [9.46, 1.69, 42.9], [9.39, 3.82, 42.83], [4.01, 0.77, 42.29], [3.95, 4.73, 42.21], [5.92, 3.99, 41.87], [5.98, 1.72, 41.67], [0.25, 0.94, 41.01], [0.45, 10.87, 40.96], [2.62, 4.08, 40.66], [2.56, 1.64, 40.56], [6.71, 4.7, 39.65], [6.64, 1.05, 39.58], [8.79, 1.71, 39.26], [9.02, 3.98, 39.21], [3.26, 10.86, 38.57], [3.35, 0.94, 38.35], [5.33, 1.69, 38.01], [5.25, 3.82, 37.94], [9.72, 0.77, 37.4], [9.66, 4.73, 37.32], [1.79, 3.99, 36.98], [1.85, 1.72, 36.78], [5.96, 0.94, 36.12], [6.17, 10.87, 36.07], [8.34, 4.11, 35.74], [8.25, 1.67, 35.72], [2.61, 4.7, 34.77], [2.54, 1.09, 34.65], [4.74, 1.81, 34.32], [4.94, 4.07, 34.26], [8.86, 10.74, 33.62], [9.05, 0.85, 33.56], [1.14, 1.67, 33.14], [1.12, 3.81, 33.0], [5.47, 0.82, 32.4], [5.64, 4.76, 32.34], [7.58, 3.97, 31.96], [7.42, 1.83, 32.44], [1.63, 0.95, 31.18], [2.34, 11.13, 31.86], [4.41, 3.84, 30.82], [3.96, 1.23, 30.41], [5.4, 11.14, 48.7], [4.94, 7.26, 49.47], [6.83, 7.95, 48.52], [7.52, 10.05, 48.95], [1.68, 5.09, 47.67], [1.67, 7.16, 48.37], [3.61, 7.8, 47.89], [3.54, 9.95, 47.8], [8.15, 6.83, 47.12], [8.08, 10.78, 47.04], [0.16, 9.99, 46.62], [0.39, 7.69, 46.59], [4.32, 7.06, 45.97], [4.53, 4.79, 45.94], [6.68, 10.19, 45.52], [6.63, 7.73, 45.43], [1.02, 10.81, 44.49], [0.93, 7.14, 44.45], [3.07, 7.81, 44.15], [3.31, 10.08, 44.1], [7.4, 4.76, 43.46], [7.48, 7.03, 43.24], [9.46, 7.78, 42.9], [9.39, 9.91, 42.83], [4.01, 6.86, 42.29], [3.95, 10.82, 42.21], [5.92, 10.08, 41.87], [5.98, 7.82, 41.67], [0.25, 7.04, 41.01], [0.45, 4.78, 40.96], [2.62, 10.18, 40.66], [2.56, 7.74, 40.56], [6.71, 10.8, 39.65], [6.64, 7.15, 39.58], [8.79, 7.81, 39.26], [9.02, 10.08, 39.21], [3.26, 4.76, 38.57], [3.35, 7.03, 38.35], [5.33, 7.78, 38.01], [5.25, 9.91, 37.94], [9.72, 6.86, 37.4], [9.66, 10.82, 37.32], [1.79, 10.08, 36.98], [1.85, 7.82, 36.78], [5.96, 7.04, 36.12], [6.17, 4.78, 36.07], [8.32, 10.17, 35.78], [8.27, 7.71, 35.63], [2.56, 10.82, 34.81], [2.63, 7.16, 34.75], [4.82, 7.79, 34.21], [4.86, 10.07, 34.41], [8.98, 4.78, 33.65], [9.11, 7.04, 33.42], [1.27, 7.7, 33.21], [1.06, 9.86, 33.12], [5.78, 6.9, 32.32], [5.53, 10.86, 32.55], [7.41, 10.15, 31.98], [7.22, 8.14, 30.75], [2.01, 6.97, 31.35], [2.54, 4.81, 31.57], [4.19, 10.28, 31.0], [4.25, 7.83, 30.56]], "largest_force_eV_per_A": 0.05}, "notes_on_the_results": {"warnings": ["The joined cell has rearranged, moving an atom of Sr in SrCaGe by 2.0 Å and an atom of Cu in Cu₂MgSiS₄ by 1.2 Å, and another search could end elsewhere.", "The crystals have begun to react or mix, and the values include that. These atoms have lost at least half of their shortest bonds to their own crystal, and are bonded to the other: 1 Sr of SrCaGe (from Ge to S)."]}, "run_times": ["structure search with the learned potential PET-MAD and D3 (224 atoms): 500 s on 16 vCPUs (AMD EPYC).", "r²SCAN+rVV10 potentials and edges of a bulk crystal in our DFT code, 2 runs (12 to 16 atoms): 16 to 19 s each on 16 vCPUs (AMD EPYC, Intel Xeon).", "HSE06 band edges of a bulk crystal in our DFT code, 2 runs (12 to 16 atoms): 9 to 22 s each on 16 vCPUs (AMD EPYC, Intel Xeon).", "r²SCAN+rVV10 relaxation of a slab in our DFT code, 3 runs (96 to 224 atoms): 135 to 1,501 s each on 16 vCPUs (AMD EPYC, Intel Xeon).", "r²SCAN+rVV10 single point of a slab in our DFT code, 3 runs (96 to 224 atoms): 90 to 843 s each on 16 vCPUs (Intel Xeon).", "HSE06 band edges of SrCaGe, at listed points and over the zone, in our DFT code (12 atoms): 17 s on 16 vCPUs (AMD EPYC).", "HSE06 band edges of Cu₂MgSiS₄, at listed points and over the zone, in our DFT code (16 atoms): 19 s on 16 vCPUs (AMD EPYC)."]}